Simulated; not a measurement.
{"series": "Core-level shifts of the host's atoms around a guest on a site of N next to Ge on a site of Ga in wurtzite GaN", "what_changes": "the guest and the charge, and with them at times the shape or the kind of site", "about": "These values are gathered from the members' own records, and the series may have further members that aren't given here. A pair of members is compared in the methods that have both. The methods disagree on it if two put it in opposite orders, each by more than any stated margin, and it's otherwise too close to tell if one is within that margin. Signs are counted likewise. A percentage is null where the mean size is within the margin. Agreement between methods doesn't show that they're right.", "quantities": [{"quantity": "the N 1s shift of any N that is bonded to H, or else of the defect's own N, or else of the one whose bonds it changes most, or if our count of bonds finds none, of the one within 5.5 Å that has the largest initial-state shift, against its own site in the perfect crystal (or, if it's on none, the mean of the sites), in eV", "methods_and_checks": ["Each is a ΔSCF shift in VASP, with a whole core hole, on r²SCAN's structure in a cell of 156 sites, and is positive for a higher binding energy. A small v is a vacancy. This method missed its lab check: r²SCAN's shifts of hosts' atoms were a mean 56% off those measured for the same bonds at surfaces, at interfaces and in films, mostly too large at charged defects and too small at neutral ones, and its shifts of guests were 89% off. That of Si–H in silicon had the wrong sign, and no metal's line was checked."], "members": [{"member": "As_N–Ge_Ga(+1)", "note": "The N is on or near a site of its own, 1.9 Å from the nearest part of the defect, and has 1 Ge at 1.88 Å and 3 Ga at 1.96 to 2.00 Å.", "r²SCAN": 0.87, "HSE06": 0.89, "PBEsol": 0.83}, {"member": "F_N–Ge_Ga(+1)", "note": "The N is on or near a site of its own, 2.0 Å from the nearest part of the defect, and has 3 Ga at 1.94 to 1.97 Å and 1 Ge at 1.98 Å.", "r²SCAN": 0.35, "HSE06": 0.35, "PBEsol": 0.35}], "agreement": {"margin": 0.1, "all methods": {"on_each_member's_sign": {"agree": 2, "disagree": 0}, "on_each_pair's_order": {"agree": 1, "disagree": 0}}, "HSE06 against r²SCAN": {"on_each_member's_sign": {"agree": 2, "disagree": 0}, "on_each_pair's_order": {"agree": 1, "disagree": 0}, "mean_difference": 0.01, "mean_absolute_difference_as_percent_of_the_mean_size": 1.6, "mean_absolute_difference_in_changes_between_members_as_percent_of_their_mean_size": 3.8}, "PBEsol against r²SCAN": {"on_each_member's_sign": {"agree": 2, "disagree": 0}, "on_each_pair's_order": {"agree": 1, "disagree": 0}, "mean_difference": -0.02, "mean_absolute_difference_as_percent_of_the_mean_size": 3.3, "mean_absolute_difference_in_changes_between_members_as_percent_of_their_mean_size": 7.7}}}]}